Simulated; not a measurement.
{"formula": "RaN", "space_group": "C2/m", "property": "magnetic ground state among collinear orders", "method": {"name": "r²SCAN+rVV10", "program": "dft", "known_error": "On insulators without a U in our tests, it told rightly whether a magnet has a net moment or is an antiferromagnet in 124 of 135, missed measured ordered moments by 0.4 μB on average, and gave an order to 9 of 22 that really have none."}, "notes": ["The moments are spins alone, and a site's is that within a sphere whose radius is about 0.4 of its atom's shortest bond.", "A label such as N1 counts that element's sites, in the structure's order.", "The values with spin–orbit coupling rest on a further run, with no atom moved and the spins started along c. All the others leave it out.", "Nearly all the compounds of Ra from which the hull is built are copies of like elements' compounds, so a missing competing phase is likelier than usual."], "caution": "Some of these results are doubtful; see the notes after them.", "structure": {"cell": {"a": 14.689, "b": 4.058, "c": 7.072, "beta": 91.83}, "sites": [["Ra", "4i", 0.141, 0, 0.4053], ["Ra", "4i", 0.3565, 0, 0.094], ["N", "4i", 0.0162, 0, 0.0814], ["N", "4i", 0.2632, 0, 0.7496]], "relaxed_in": "r²SCAN+rVV10", "starting_structure": "a guess, made by putting other elements into another crystal's structure, with its cell estimated from like compounds, by learned potentials and a fit to DFT's volumes"}, "values": {"magnetic_order": "antiferromagnetic", "kind_of_order_is_decided_in_this_method": true, "net_moment_μB_per_formula_unit": 0.0, "site_moments_μB": {"N1": [0.24, -0.24]}, "with_spin_orbit": {"sizes_of_spin_moments_μB": {"N": {"from": 0.0, "to": 0.24}}}, "without_it_on_the_same_k_points": {"sizes_of_spin_moments_μB": {"N": {"from": 0.0, "to": 0.24}}}, "list_of_orders": [{"order": "the ground state's order (spins opposed in all of the N1–N1 pairs at 4.10 Å, all at 5.92 Å, none at 7.21 Å and half at 7.24 Å)", "energy_meV_per_magnetic_atom": -48}, {"order": "spins opposed in all of the N1–N1 pairs at 4.10 Å, none at 5.92 Å, all at 7.21 Å and half at 7.24 Å", "energy_meV_per_magnetic_atom": -47}, {"order": "spins opposed in none of the N1–N1 pairs at 4.10 Å, all at 5.92 Å, all at 7.21 Å and all at 7.24 Å", "energy_meV_per_magnetic_atom": -5.0}, {"order": "spins opposed in none of the N1–N1 pairs at 4.10 Å, none at 5.92 Å, none at 7.21 Å and all at 7.24 Å", "energy_meV_per_magnetic_atom": -4.0}, {"order": "parallel spins", "energy_meV_per_magnetic_atom": 0}]}, "ground_state": {"method": "r²SCAN+rVV10", "program": "dft", "energy_above_hull_meV_per_atom": 27}, "notes_on_the_results": {"notes": ["By their coarse meshes of k-points, the list's energies can be several meV off.", "Spins are parallel out to 1.23 Å, and opposed in all of the N1–N1 pairs at 4.06 Å and in all at 4.24 Å. The spins form alternating (1 1 −1) layers, 3.4 Å apart.", "This is the lowest state found from seven collinear starts. The list's distances and energies, per magnetic atom, are from rougher runs with fewer k-points, on the structure relaxed from parallel spins. With the two compared states relaxed and with the full k-points, this state lies 51 meV per magnetic atom below parallel spins. The list leaves out further states, from −2.3 up. In the list, the states at −4.0 and 0 are metals. The atoms that count as magnetic here are half of the N.", "Where a spin is spread over several atoms, as here, the gap in r²SCAN+rVV10 was typically about half of HSE06's in our tests."]}}